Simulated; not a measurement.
{"series": "Mn clusters on α-cristobalite SiO₂(101) with 2.4 OSiMe₃ and 2.4 OH per nm²", "what_changes": "the number of atoms", "about": "These values are gathered from the members' own records, and the series may have further members that aren't given here. A pair of members is compared in the methods that have both. The methods disagree on it if two put it in opposite orders, each by more than any stated margin, and it's otherwise too close to tell if one is within that margin. Signs are counted likewise. A percentage is null where the mean size is within the margin. Agreement between methods doesn't show that they're right.", "quantities": [{"quantity": "heaped less flat, for the whole cluster (positive if flat is lower), in eV", "methods_and_checks": ["Slab DFT in our DFT code, on the lowest flat and heaped clusters that a search with learned potentials and DFT found. Each semilocal method relaxed those, and any hybrid's or VASP's values are single points. A positive binding is a gain. One that breaks or much stretches a bond of the slab counts as reacted, and is used only where no other was found, or where most clusters react. A cluster is heaped if an atom sits on top of others, or stands over 1.2 Å above one and clearly further from the slab, so an upright one counts. Any other is called flat, and can be tilted, puckered or even three-dimensional. Either may be a saddle. This method missed our own marks against measurements. In r²SCAN+rVV10, dimers' binding on metals had a median error of 47% (0.09 eV; always guessing the measured median gives 34%), too strong in 6 of 14, with the right sign in 10 of 11 changes over 0.1 eV. Lone atoms' binding, nearly all on metals, had a median error of 26% (0.53 eV; always guessing the measured median gives 15%), too strong in 21 of 26, with the right sign in 48 of 62 changes over 0.1 eV. Whether the flat cluster of six is the lower gave the observed wetting in 50 of 59 pairs, and wrongly said 'wets' in 9 and 'does not wet' in 0, while guessing that metals alone are wetted gets 50. No nitride, silica or passivated face was among these. The search can miss a form's lowest cluster, and the slab, its mesh or a sheet's cell can be too small. A search of twice the effort from another seed, on 25 random pairs whose surface mostly stays intact, ended over 0.1 eV lower for 8 of 129 structures and as much higher for 1 (by at most 1.2 eV, or 11% of that one's binding against free atoms). It found 6 forms that the first hadn't, and missed 3. With a denser mesh (and a metal one layer thicker) or a wider sheet, the binding per atom of 12 clusters of four against free atoms moved by at most 0.09 eV (2%). Heaped less flat moved by at most 0.11 eV (10% of its mean size), but for one case whose new search missed the lowest heap, by 2.0 eV."], "members": [{"member": "2 atoms", "note": "A reacted structure lies 1.5 eV lower in r²SCAN+rVV10. Its own record lists doubts.", "r²SCAN+rVV10": -0.12, "PBEsol": -0.09, "rev-vdW-DF2": -0.03, "HSE06+D3(BJ)": -0.13}, {"member": "3 atoms", "note": "Its flat form's atoms differ in height by 1.0 Å, so that form isn't a level layer. Its heaped form reaches 3.3 Å deeper than the flat one, into the surface or a hollow of it, and so isn't a mound on top. A reacted structure lies 3.8 eV lower in r²SCAN+rVV10. Its own record lists doubts.", "r²SCAN+rVV10": -0.51, "PBEsol": -0.84, "rev-vdW-DF2": -0.62}, {"member": "4 atoms", "note": "Its flat form's atoms differ in height by 2.3 Å, so that form isn't a level layer. Its heaped form reaches 2.2 Å deeper than the flat one, into the surface or a hollow of it, and so isn't a mound on top. A reacted structure lies 1.8 eV lower in r²SCAN+rVV10. Its own record lists doubts.", "r²SCAN+rVV10": -1.84, "HSE06+D3(BJ)": -1.47}], "agreement": {"margin": 0.05, "all methods": {"on_each_member's_sign": {"agree": 2, "disagree": 0, "too_close_to_tell": 1}, "on_each_pair's_order": {"agree": 2, "disagree": 0}}, "PBEsol against r²SCAN+rVV10": {"on_each_member's_sign": {"agree": 2, "disagree": 0}, "on_each_pair's_order": {"agree": 1, "disagree": 0}, "mean_difference": -0.15, "mean_absolute_difference_as_percent_of_the_mean_size": 57.1, "mean_absolute_difference_in_changes_between_members_as_percent_of_their_mean_size": 92.3}, "rev-vdW-DF2 against r²SCAN+rVV10": {"on_each_member's_sign": {"agree": 1, "disagree": 0, "too_close_to_tell": 1}, "on_each_pair's_order": {"agree": 1, "disagree": 0}, "mean_difference": -0.01, "mean_absolute_difference_as_percent_of_the_mean_size": 31.7, "mean_absolute_difference_in_changes_between_members_as_percent_of_their_mean_size": 51.3}, "HSE06+D3(BJ) against r²SCAN+rVV10": {"on_each_member's_sign": {"agree": 2, "disagree": 0}, "on_each_pair's_order": {"agree": 1, "disagree": 0}, "mean_difference": 0.18, "mean_absolute_difference_as_percent_of_the_mean_size": 19.4, "mean_absolute_difference_in_changes_between_members_as_percent_of_their_mean_size": 22.1}}}, {"quantity": "binding of the last atom, against a lone adatom, in eV", "methods_and_checks": ["Slab DFT in our DFT code, on the lowest flat and heaped clusters that a search with learned potentials and DFT found. Each semilocal method relaxed those, and any hybrid's or VASP's values are single points. A positive binding is a gain. One that breaks or much stretches a bond of the slab counts as reacted, and is used only where no other was found, or where most clusters react. A cluster is heaped if an atom sits on top of others, or stands over 1.2 Å above one and clearly further from the slab, so an upright one counts. Any other is called flat, and can be tilted, puckered or even three-dimensional. Either may be a saddle. This method missed our own marks against measurements. In r²SCAN+rVV10, dimers' binding on metals had a median error of 47% (0.09 eV; always guessing the measured median gives 34%), too strong in 6 of 14, with the right sign in 10 of 11 changes over 0.1 eV. Lone atoms' binding, nearly all on metals, had a median error of 26% (0.53 eV; always guessing the measured median gives 15%), too strong in 21 of 26, with the right sign in 48 of 62 changes over 0.1 eV. Whether the flat cluster of six is the lower gave the observed wetting in 50 of 59 pairs, and wrongly said 'wets' in 9 and 'does not wet' in 0, while guessing that metals alone are wetted gets 50. No nitride, silica or passivated face was among these. The search can miss a form's lowest cluster, and the slab, its mesh or a sheet's cell can be too small. A search of twice the effort from another seed, on 25 random pairs whose surface mostly stays intact, ended over 0.1 eV lower for 8 of 129 structures and as much higher for 1 (by at most 1.2 eV, or 11% of that one's binding against free atoms). It found 6 forms that the first hadn't, and missed 3. With a denser mesh (and a metal one layer thicker) or a wider sheet, the binding per atom of 12 clusters of four against free atoms moved by at most 0.09 eV (2%). Heaped less flat moved by at most 0.11 eV (10% of its mean size), but for one case whose new search missed the lowest heap, by 2.0 eV."], "members": [{"member": "2 atoms", "note": "A reacted structure lies 1.5 eV lower in r²SCAN+rVV10. Its own record lists doubts.", "r²SCAN+rVV10": 0.64, "PBEsol": 0.84, "rev-vdW-DF2": 0.63, "HSE06+D3(BJ)": -0.24}, {"member": "3 atoms", "note": "In r²SCAN+rVV10 the lone adatom has sunk into the surface, while 2 of the 3 atoms of the cluster that the energies use lie over 1.5 Å higher. So its bindings against lone adatoms include the cost of bringing those up, and don't say how atoms bind when they meet on top of the surface. Its flat form's atoms differ in height by 1.0 Å, so that form isn't a level layer. Its heaped form reaches 3.3 Å deeper than the flat one, into the surface or a hollow of it, and so isn't a mound on top. A reacted structure lies 3.8 eV lower in r²SCAN+rVV10. Its own record lists doubts.", "r²SCAN+rVV10": 1.2, "PBEsol": 1.87, "rev-vdW-DF2": 1.42}, {"member": "4 atoms", "note": "In r²SCAN+rVV10 the lone adatom has sunk into the surface, while 2 of the 4 atoms of the cluster that the energies use lie over 1.5 Å higher. So its bindings against lone adatoms include the cost of bringing those up, and don't say how atoms bind when they meet on top of the surface. Its flat form's atoms differ in height by 2.3 Å, so that form isn't a level layer. Its heaped form reaches 2.2 Å deeper than the flat one, into the surface or a hollow of it, and so isn't a mound on top. A reacted structure lies 1.8 eV lower in r²SCAN+rVV10. Its own record lists doubts.", "r²SCAN+rVV10": 1.61, "PBEsol": 1.9, "rev-vdW-DF2": 1.61}, {"member": "5 atoms", "note": "In r²SCAN+rVV10 the lone adatom has sunk into the surface, while 4 of the 5 atoms of the cluster that the energies use lie over 1.5 Å higher. So its bindings against lone adatoms include the cost of bringing those up, and don't say how atoms bind when they meet on top of the surface. A reacted structure lies 1.9 eV lower in r²SCAN+rVV10. Its own record lists doubts.", "r²SCAN+rVV10": 1.78, "PBEsol": 2.57, "rev-vdW-DF2": 2.08}, {"member": "6 atoms", "note": "In r²SCAN+rVV10 the lone adatom has sunk into the surface, while 3 of the 6 atoms of the cluster that the energies use lie over 1.5 Å higher. So its bindings against lone adatoms include the cost of bringing those up, and don't say how atoms bind when they meet on top of the surface. A reacted structure lies 1.7 eV lower in r²SCAN+rVV10. Its own record lists doubts.", "r²SCAN+rVV10": 1.49, "PBEsol": 2.8, "rev-vdW-DF2": 2.25}], "agreement": {"margin": 0.05, "all methods": {"on_each_member's_sign": {"agree": 4, "disagree": 1}, "on_each_pair's_order": {"agree": 7, "disagree": 2, "too_close_to_tell": 1}}, "PBEsol against r²SCAN+rVV10": {"on_each_member's_sign": {"agree": 5, "disagree": 0}, "on_each_pair's_order": {"agree": 7, "disagree": 2, "too_close_to_tell": 1}, "mean_difference": 0.652, "mean_absolute_difference_as_percent_of_the_mean_size": 48.5, "mean_absolute_difference_in_changes_between_members_as_percent_of_their_mean_size": 101.1}, "rev-vdW-DF2 against r²SCAN+rVV10": {"on_each_member's_sign": {"agree": 5, "disagree": 0}, "on_each_pair's_order": {"agree": 8, "disagree": 2}, "mean_difference": 0.254, "mean_absolute_difference_as_percent_of_the_mean_size": 19.2, "mean_absolute_difference_in_changes_between_members_as_percent_of_their_mean_size": 68.4}}}]}